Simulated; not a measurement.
{"series": "Wet etching by F⁻, with 6 further water molecules: Si–NH₂, with NH₂ or OH on the centre", "what_changes": "the number of OH groups on the centre", "about": "These values are gathered from the members' own records, and the series may have further members that aren't given here. A pair of members is compared in the methods that have both. The methods disagree on it if two put it in opposite orders, each by more than any stated margin, and it's otherwise too close to tell if one is within that margin. Signs are counted likewise. A percentage is null where the mean size is within the margin. Agreement between methods doesn't show that they're right.", "quantities": [{"quantity": "the free-energy barrier at 25 °C, in kJ/mol, as the largest rise from the separate reactants, their complex or an intermediate", "methods_and_checks": ["Each cluster is a free molecule, whose name gives the bond that breaks after a dash, or as atoms 1 and 2 of its SMILES, and one step's rate isn't a film's etch rate. The functionals' values are def2-TZVPD single points by PySCF 2.15.1, in SMD water unless another continuum is named, on B3LYP-D4's structures, which a learned potential proposed, and with B3LYP-D4's vibrations. Any CCSD(T) is Psi4 1.11's DLPNO, with MP2's correction to the basis limit and ωB97M-V's solvation. The separate reactants are the cluster alone, and the etchant with its waters, each at 1 mol/L but for water, which is pure. Every method's barrier is along the path whose top is the lowest found by ωB97M-V, though it may start from a minimum beside that path, and every method's highest free energy is on that same path, which needn't be the lowest by the other methods. These calculations missed their check against measurements. ωB97M-V's barriers are 13 kJ/mol (17%) off on average for molecules in water, and order 49 of 53 clearly different pairs rightly, but its differences are about as far off as the measured ones are large. Against films' etch rates it's 27 kJ/mol (30%) off for Si, Ge and their compounds, and 44 (54%) too low for metals' oxides. It orders only 24 of 35 clear pairs of films rightly, and wrongly makes nitride faster than silica in dilute HF, and Ge slower than Si in H₂O₂."], "members": [{"member": "Si(NH₂)₃–NH₂", "note": "Associative.", "ωB97M-V": 63.3, "PBE0-D3(BJ)": 55.8, "r²SCAN-D4": 51.5, "LC-ωPBE-D3(BJ)": 64.7, "ωB97M-V in C-PCM": 67.7}, {"member": "Si(OH)₃–NH₂", "note": "Associative.", "ωB97M-V": 56.0, "PBE0-D3(BJ)": 51.5, "r²SCAN-D4": 41.9, "LC-ωPBE-D3(BJ)": 59.8, "ωB97M-V in C-PCM": 50.7}], "agreement": {"margin": 4.0, "all methods": {"on_each_member's_sign": {"agree": 2, "disagree": 0}, "on_each_pair's_order": {"agree": 1, "disagree": 0}}, "PBE0-D3(BJ) against ωB97M-V": {"on_each_member's_sign": {"agree": 2, "disagree": 0}, "on_each_pair's_order": {"agree": 1, "disagree": 0}, "mean_difference": -6.0, "mean_absolute_difference_as_percent_of_the_mean_size": 10.1, "mean_absolute_difference_in_changes_between_members_as_percent_of_their_mean_size": 41.1}, "r²SCAN-D4 against ωB97M-V": {"on_each_member's_sign": {"agree": 2, "disagree": 0}, "on_each_pair's_order": {"agree": 1, "disagree": 0}, "mean_difference": -12.9, "mean_absolute_difference_as_percent_of_the_mean_size": 21.7, "mean_absolute_difference_in_changes_between_members_as_percent_of_their_mean_size": 31.5}, "LC-ωPBE-D3(BJ) against ωB97M-V": {"on_each_member's_sign": {"agree": 2, "disagree": 0}, "on_each_pair's_order": {"agree": 1, "disagree": 0}, "mean_difference": 2.6, "mean_absolute_difference_as_percent_of_the_mean_size": 4.4, "mean_absolute_difference_in_changes_between_members_as_percent_of_their_mean_size": 32.9}, "ωB97M-V in C-PCM against ωB97M-V": {"on_each_member's_sign": {"agree": 2, "disagree": 0}, "on_each_pair's_order": {"agree": 1, "disagree": 0}, "mean_difference": -0.45, "mean_absolute_difference_as_percent_of_the_mean_size": 8.1, "mean_absolute_difference_in_changes_between_members_as_percent_of_their_mean_size": 132.9}}}, {"quantity": "the path's highest free energy above the separate reactants at 25 °C, in kJ/mol", "methods_and_checks": ["Each cluster is a free molecule, whose name gives the bond that breaks after a dash, or as atoms 1 and 2 of its SMILES, and one step's rate isn't a film's etch rate. The functionals' values are def2-TZVPD single points by PySCF 2.15.1, in SMD water unless another continuum is named, on B3LYP-D4's structures, which a learned potential proposed, and with B3LYP-D4's vibrations. Any CCSD(T) is Psi4 1.11's DLPNO, with MP2's correction to the basis limit and ωB97M-V's solvation. The separate reactants are the cluster alone, and the etchant with its waters, each at 1 mol/L but for water, which is pure. Every method's barrier is along the path whose top is the lowest found by ωB97M-V, though it may start from a minimum beside that path, and every method's highest free energy is on that same path, which needn't be the lowest by the other methods. These calculations missed their check against measurements. ωB97M-V's barriers are 13 kJ/mol (17%) off on average for molecules in water, and order 49 of 53 clearly different pairs rightly, but its differences are about as far off as the measured ones are large. Against films' etch rates it's 27 kJ/mol (30%) off for Si, Ge and their compounds, and 44 (54%) too low for metals' oxides. It orders only 24 of 35 clear pairs of films rightly, and wrongly makes nitride faster than silica in dilute HF, and Ge slower than Si in H₂O₂."], "members": [{"member": "Si(NH₂)₃–NH₂", "ωB97M-V": 63.3, "PBE0-D3(BJ)": 55.8, "r²SCAN-D4": 51.5, "LC-ωPBE-D3(BJ)": 64.7, "ωB97M-V in C-PCM": 67.7}, {"member": "Si(OH)₃–NH₂", "ωB97M-V": 56.0, "PBE0-D3(BJ)": 51.5, "r²SCAN-D4": 41.9, "LC-ωPBE-D3(BJ)": 59.8, "ωB97M-V in C-PCM": 50.7}], "agreement": {"margin": 4.0, "all methods": {"on_each_member's_sign": {"agree": 2, "disagree": 0}, "on_each_pair's_order": {"agree": 1, "disagree": 0}}, "PBE0-D3(BJ) against ωB97M-V": {"on_each_member's_sign": {"agree": 2, "disagree": 0}, "on_each_pair's_order": {"agree": 1, "disagree": 0}, "mean_difference": -6.0, "mean_absolute_difference_as_percent_of_the_mean_size": 10.1, "mean_absolute_difference_in_changes_between_members_as_percent_of_their_mean_size": 41.1}, "r²SCAN-D4 against ωB97M-V": {"on_each_member's_sign": {"agree": 2, "disagree": 0}, "on_each_pair's_order": {"agree": 1, "disagree": 0}, "mean_difference": -12.9, "mean_absolute_difference_as_percent_of_the_mean_size": 21.7, "mean_absolute_difference_in_changes_between_members_as_percent_of_their_mean_size": 31.5}, "LC-ωPBE-D3(BJ) against ωB97M-V": {"on_each_member's_sign": {"agree": 2, "disagree": 0}, "on_each_pair's_order": {"agree": 1, "disagree": 0}, "mean_difference": 2.6, "mean_absolute_difference_as_percent_of_the_mean_size": 4.4, "mean_absolute_difference_in_changes_between_members_as_percent_of_their_mean_size": 32.9}, "ωB97M-V in C-PCM against ωB97M-V": {"on_each_member's_sign": {"agree": 2, "disagree": 0}, "on_each_pair's_order": {"agree": 1, "disagree": 0}, "mean_difference": -0.45, "mean_absolute_difference_as_percent_of_the_mean_size": 8.1, "mean_absolute_difference_in_changes_between_members_as_percent_of_their_mean_size": 132.9}}}]}